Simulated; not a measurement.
{"formula": "LaZn3Sb3", "space_group": "P6_3/mmc", "property": "Bader charges", "method": {"name": "r²SCAN+rVV10, with Bader's analysis of the density", "program": "our DFT code", "known_error": "In our tests on over 100 crystals, our DFT code's and VASP's mean charges of an element differed by 0.01 e in the median, and by about 0.3 e at most, in perchlorates, where our DFT code's match a calculation with all the electrons."}, "notes": ["Sites are numbered by element in the order of the structure's list, and are given only where an element's atoms differ by 0.05 e or more.", "A Bader charge is not an oxidation state: in a salt it's usually smaller, and in an alloy it also counts how the atoms share the space.", "Our own script averages the atoms' charges, and gives any maximum of the density on a bond between two like atoms of a non-metal or metalloid to those atoms.", "The values leave out spin–orbit coupling.", "The remaining notes are on the crystal's structure and ground state.", "With spin–orbit coupling a gap in r²SCAN+rVV10 is usually too narrow, so it needn't be nearer the real one than the gap without."], "caution": "The crystal's structure or ground state is in some doubt; see the notes after the results.", "values": {"mean_charges_e": {"La": 1.56, "Zn": 0.36, "Sb": -0.88}, "charges_of_unlike_sites_e": {"Sb1": -0.53, "Sb2": -1.05}, "mean_basin_volumes_Å3": {"La": 23.7, "Zn": 18.5, "Sb": 36.5}}, "structure": {"cell": {"a": 4.463, "c": 21.882}, "sites": [["La", "2a", 0, 0, 0], ["Zn", "2c", "1/3", "2/3", 0.25], ["Zn", "4f", "1/3", "2/3", 0.6275], ["Sb", "2d", "1/3", "2/3", 0.75], ["Sb", "4f", "1/3", "2/3", 0.0896]], "relaxed_in": "r²SCAN+rVV10", "starting_structure": "a guess, made by putting other elements into another crystal's structure, and relaxing or resizing it with learned potentials"}, "ground_state": {"method": "r²SCAN+rVV10", "program": "our DFT code", "energy_above_hull_meV_per_atom": 39, "magnetic_order": "none"}, "notes_on_the_results": {"notes": ["The remaining notes are on the crystal's structure and ground state.", "Another structure of this formula, one built by analogy with a form of LaZn₃As₃, in space group Pnma, lies 21 meV per atom below the crystal.", "In r²SCAN+rVV10, a gap as narrow as this crystal's is often half the real one, or less.", "Spin–orbit coupling takes the ground state's density of states at the Fermi level from 0.00 to 0.04 per eV per atom."]}, "run_times": {"this_property": ["Our DFT code, r²SCAN+rVV10 single point with Bader charges (14 atoms, 162 k-points): 23 s on 4 vCPUs (AMD EPYC)."]}}